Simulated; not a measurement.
{"material": "Pnnm InS(101) on R-3m B₆As(01-12)", "family": "junctions of semiconductors and insulators", "design": {"substrate": "B6As", "film": "InS", "fit": 1}, "method": "One abrupt interface between two stoichiometric slabs in vacuum, at 0 K, with the film strained to the substrate. Indices are on the axes of each space group's standard setting. Each crystal was relaxed beforehand in r²SCAN+rVV10 in VASP. The learned potential PET-MAD ranked its faces and endings, and with D3 chose the arrangement, and but for magnetic metals and some other magnets set the film's thinning and inner displacements and each slab's far face, which DFT holds as they are. r²SCAN+rVV10 in our DFT code (PAW, 480 eV, dipole correction) relaxed up to 6 Å on each side of the interface, and the same atoms of each slab alone, for up to three pairs of endings. The values are those of the pair with the highest work of separation less the cost of its two cuts, which is the potential's less what the bare slabs gain in DFT. Band edges are those of the unstrained bulk crystals in HSE06, plus any spin–orbit shift from r²SCAN in VASP, lined up by the atoms' potentials in each slab's middle, and followed to the interface along any field there.", "check_against_measurements": {"summary": "The valence offsets were compared with published measurements on 103 pairs, whatever face was measured, and the conduction offsets on 40, many of them derived from measured gaps. They were 0.91 and 0.93 eV off (root mean square). Half of the valence offsets were within 0.38 eV, but 19 missed by over 1 eV, and the worst by 3.9 eV. Sorted afterwards, those with a face that is said to be made neutral by a partly filled plane, or with a warning of a field, did no better than predicting no change, and those with a gap of over 6 eV were about 1.2 eV off. The work and the dipole are unchecked. About a fifth of the library was added after this comparison: most of its magnets, ordered alloys and semimetals, every crystal of over 24 atoms, and those with Pr, Nd or a noble gas.", "properties": {"valence offset": {"bar": "missed, with a mean error in a change of 0.92 eV, against a bar of 0.35 and 1.76 for predicting no change", "least_change_taken_as_resolved": "0.95 eV"}, "conduction offset": {"bar": "missed, with a mean error in a change of 0.70 eV, against a bar of 0.35 and 1.42 for predicting no change", "least_change_taken_as_resolved": "0.95 eV"}}}, "warnings": ["Nothing tests how far the two crystals would react in time, or whether this interface could be grown. Other faces, endings or oxygen contents can give very different values."], "caution": "Some of these results are doubtful; see the notes after them.", "substrate": {"formula": "B6As", "space_group": "R-3m", "lattice_lengths_A": [6.13, 6.13, 11.879], "face": "(01-12)", "cells_in_the_ending": 1, "outer_planes_before_relaxing": "B₃, As at 0.6 Å, B₃ at 1.1 Å, B₃ at 1.7 Å", "on_the_relaxed_bare_face": "each element's outermost atom lies at a depth of 0.0 Å for B and 0.2 Å for As", "hse06_gap_eV": 3.39, "r2scan_rvv10_gap_without_spin_orbit_coupling_eV": 2.84, "spin_orbit_coupling_included": true, "bare_ionisation_energy_eV": 6.6, "bare_electron_affinity_eV": 3.21}, "film": {"formula": "InS", "space_group": "Pnnm", "lattice_lengths_A": [4.488, 10.7, 3.954], "face": "(101)", "cells_in_the_ending": 1, "outer_planes_before_relaxing": "In₂, S₄ at 0.4 Å, In₂ at 0.7 Å, In₂ at 3.0 Å", "on_the_relaxed_bare_face": "each element's outermost atom lies at a depth of 0.0 Å for S and 0.3 Å for In", "note": "The lattice lengths are the unstrained crystal's, and the bare levels the strained film's.", "hse06_gap_eV": 1.89, "r2scan_rvv10_gap_without_spin_orbit_coupling_eV": 1.48, "spin_orbit_coupling_included": true, "bare_ionisation_energy_eV": 5.86, "bare_electron_affinity_eV": 3.97}, "fit": "1 cell of InS(101) on 2 of B₆As(01-12), with [10-1] along [2-1-10], in 65.1 Å² and 204 atoms; the film is strained by +2.5% and −0.7% in the plane and −0.4% along its normal", "values": {"valence_offset_eV": 0.29, "conduction_offset_eV": -1.21, "work_of_separation_J_per_m2": 1.93, "shortest_distance_across_A": 1.9, "interface_dipole_eV": -0.45, "alignment": "straddling (type I), with the lower conduction edge in InS and the higher valence edge in InS"}, "standard_errors": {}, "definitions": {"valence_offset_eV": "The film's valence edge less the substrate's.", "conduction_offset_eV": "The film's conduction edge less the substrate's.", "work_of_separation_J_per_m2": "The energy to part the interface into two relaxed slabs, with the film still strained.", "shortest_distance_across_A": "The shortest distance between an atom of the substrate and one of the film.", "interface_dipole_eV": "How far joining raises the film's levels against the substrate's, from where a common vacuum level puts them."}, "search": ["the learned potential PET-MAD, with D3's dispersion, relaxed 32 placings, and has a work of separation of 2.28 J/m² for this one", "B₆As ends, before relaxing and in one cell of its face, in B₃, As at 0.6 Å, B₃ at 1.1 Å, B₃ at 1.7 Å", "InS ends, before relaxing and in one cell of its face, in In₂, S₄ at 0.4 Å, In₂ at 0.7 Å, In₂ at 3.0 Å"], "other_endings": [], "bonding": "shortest distance across 1.90 Å (S–B, the film's atom first); contacts within 1.17 times their covalent radii and 0.7 Å of both atoms' shortest: S–B 6.1 per nm² at 1.90–1.94 Å, In–B 3.1 per nm² at 2.19–2.23 Å, In–As 3.1 per nm² at 2.69–2.84 Å", "structure": {"cell_A": [[0.0, 6.13, 0.0], [-10.622, 0.0, 0.0], [0.0, 0.0, 56.0]], "symbols": "B B B As B B B B B B As B B B B B B As B B B B B B As B B B B B B As B B B B B B As B B B B B B As B B B B B B As B B B B B B As B B B B B B As B B B B B B As B B B B B B As B B B B B B As B B B B B B As B B B B B B As B B B B B B As B B B B B B As B B B B B B As B B B B B B As B B B B B B As B B B In In S S S S In In In In S S S S In In In In S S S S In In In In S S S S In In In In S S S S In In In In S S S S In In In In S S S S In In In In S S S S In In", "substrate_atoms": 140, "positions_from_the_learned_potential_A": [[-1.63, 3.07, 7.5], [-0.24, 2.26, 7.6], [-0.24, 3.87, 7.61], [-2.77, 6.13, 7.66], [-1.69, 1.59, 8.36], [-1.69, 4.54, 8.36], [-4.4, 3.07, 8.68], [-2.68, 3.07, 8.86], [-0.1, 4.5, 9.18], [-0.1, 1.63, 9.17], [-4.34, 0.0, 9.51], [-1.58, 4.02, 10.09], [-1.58, 2.11, 10.08], [-0.08, 3.07, 10.17], [-3.45, 0.0, 11.29], [-1.96, 5.18, 11.36], [-1.96, 0.95, 11.36], [-4.42, 3.06, 11.91], [-3.43, 4.75, 12.32], [-3.43, 1.38, 12.32], [-0.87, 0.0, 12.58], [-4.43, 0.0, 12.82], [-1.87, 1.38, 13.07], [-1.87, 4.75, 13.07], [-0.88, 3.06, 13.49], [-3.33, 0.95, 14.05], [-3.33, 5.18, 14.05], [-1.83, 0.0, 14.11], [-5.24, 3.06, 15.24], [-3.74, 2.12, 15.31], [-3.74, 4.01, 15.31], [-0.87, 0.0, 15.86], [-5.2, 1.68, 16.28], [-5.2, 4.45, 16.28], [-2.64, 3.06, 16.53], [-0.89, 3.06, 16.78], [-3.64, 4.45, 17.03], [-3.64, 1.68, 17.03], [-2.66, 0.0, 17.45], [-5.11, 4.01, 18.0], [-5.11, 2.12, 18.0], [-3.6, 3.06, 18.07], [-1.7, 0.0, 19.2], [-0.2, 5.18, 19.27], [-0.2, 0.95, 19.27], [-2.65, 3.06, 19.82], [-1.66, 4.75, 20.24], [-1.66, 1.38, 20.24], [-4.41, 0.0, 20.49], [-2.66, 0.0, 20.74], [-0.1, 1.38, 20.99], [-0.1, 4.75, 20.99], [-4.42, 3.06, 21.4], [-1.57, 0.95, 21.96], [-1.57, 5.17, 21.96], [-0.08, 6.13, 22.02], [-3.46, 3.04, 23.15], [-1.96, 2.11, 23.24], [-1.96, 4.01, 23.23], [-4.42, 6.12, 23.74], [-3.42, 1.65, 24.2], [-3.42, 4.44, 24.17], [-0.87, 3.07, 24.45], [-4.43, 3.05, 24.66], [-1.86, 4.48, 24.95], [-1.85, 1.66, 24.95], [-0.84, 0.01, 25.5], [-3.32, 3.95, 25.83], [-3.32, 2.21, 25.88], [-1.78, 3.07, 26.01], [-6.94, 3.07, 7.5], [-5.55, 2.26, 7.6], [-5.55, 3.87, 7.61], [-8.08, 6.13, 7.66], [-7.0, 1.59, 8.36], [-7.0, 4.54, 8.36], [-9.71, 3.07, 8.68], [-7.99, 3.07, 8.86], [-5.41, 4.5, 9.18], [-5.41, 1.63, 9.17], [-9.65, 0.0, 9.51], [-6.89, 4.02, 10.09], [-6.89, 2.11, 10.08], [-5.39, 3.07, 10.17], [-8.76, 0.0, 11.29], [-7.27, 5.18, 11.36], [-7.27, 0.95, 11.36], [-9.73, 3.06, 11.91], [-8.74, 4.75, 12.32], [-8.74, 1.38, 12.32], [-6.18, 0.0, 12.58], [-9.74, 0.0, 12.82], [-7.18, 1.38, 13.07], [-7.18, 4.75, 13.07], [-6.19, 3.06, 13.49], [-8.64, 0.95, 14.05], [-8.64, 5.18, 14.05], [-7.14, 0.0, 14.11], [-10.55, 3.06, 15.24], [-9.05, 2.12, 15.31], [-9.05, 4.01, 15.31], [-6.19, 0.0, 15.86], [-10.51, 1.68, 16.28], [-10.51, 4.45, 16.28], [-7.95, 3.06, 16.53], [-6.2, 3.06, 16.78], [-8.95, 4.45, 17.03], [-8.95, 1.68, 17.03], [-7.97, 0.0, 17.45], [-10.42, 4.01, 18.0], [-10.42, 2.12, 18.0], [-8.91, 3.06, 18.07], [-7.01, 0.0, 19.2], [-5.51, 5.18, 19.27], [-5.51, 0.95, 19.27], [-7.96, 3.06, 19.82], [-6.97, 4.75, 20.24], [-6.97, 1.38, 20.24], [-9.72, 0.0, 20.49], [-7.97, 0.0, 20.74], [-5.41, 1.38, 20.99], [-5.41, 4.75, 20.99], [-9.74, 3.07, 21.39], [-6.88, 0.95, 21.95], [-6.87, 5.18, 21.96], [-5.38, 0.0, 22.01], [-8.78, 3.09, 23.12], [-7.28, 2.12, 23.19], [-7.26, 4.01, 23.22], [-9.76, 0.01, 23.78], [-8.76, 1.69, 24.12], [-8.73, 4.48, 24.17], [-6.18, 3.05, 24.44], [-9.75, 3.09, 24.63], [-7.15, 4.45, 24.93], [-7.2, 1.66, 24.89], [-6.16, 6.13, 25.38], [-8.61, 3.96, 25.85], [-8.68, 2.22, 25.74], [-7.12, 3.0, 25.96], [-9.74, 1.94, 48.22], [-6.81, 5.01, 48.22], [-4.08, 2.2, 48.49], [-1.86, 5.26, 48.5], [-7.29, 2.47, 48.37], [-9.27, 5.53, 48.36], [-1.78, 2.83, 48.07], [-4.16, 5.9, 48.07], [-9.74, 5.21, 45.85], [-6.83, 2.14, 45.85], [-4.06, 5.51, 45.47], [-1.89, 2.45, 45.47], [-7.28, 5.73, 45.47], [-9.29, 2.66, 45.46], [-1.65, 6.05, 45.13], [-4.29, 2.98, 45.13], [-9.66, 2.51, 42.9], [-6.9, 5.58, 42.91], [-4.02, 2.8, 42.56], [-1.94, 5.87, 42.56], [-7.23, 3.06, 42.49], [-9.32, 6.11, 42.48], [-1.59, 3.35, 42.15], [-4.36, 0.29, 42.15], [-9.66, 5.96, 39.94], [-6.9, 2.9, 39.95], [-4.02, 0.12, 39.61], [-1.94, 3.2, 39.61], [-7.23, 0.38, 39.53], [-9.32, 3.43, 39.53], [-1.59, 0.67, 39.19], [-4.36, 3.74, 39.19], [-9.66, 3.28, 36.98], [-6.9, 0.22, 36.99], [-4.02, 3.57, 36.65], [-1.94, 0.52, 36.65], [-7.23, 3.83, 36.58], [-9.32, 0.75, 36.57], [-1.59, 4.12, 36.24], [-4.36, 1.06, 36.23], [-9.66, 0.6, 34.03], [-6.9, 3.67, 34.04], [-4.02, 0.89, 33.69], [-1.94, 3.97, 33.7], [-7.23, 1.15, 33.62], [-9.32, 4.2, 33.61], [-1.59, 1.44, 33.28], [-4.36, 4.51, 33.28], [-9.64, 4.03, 31.06], [-6.88, 0.99, 31.12], [-3.94, 4.48, 30.64], [-1.97, 1.56, 30.75], [-7.18, 4.57, 30.99], [-9.19, 1.44, 30.24], [-1.52, 4.14, 29.87], [-4.39, 1.99, 30.31], [-8.95, 1.34, 27.73], [-6.75, 4.77, 28.58], [-3.67, 1.4, 27.57], [-0.86, 2.9, 27.64], [-6.49, 2.47, 27.66], [-9.03, 4.85, 27.49], [-1.4, 0.38, 28.27], [-4.48, 5.21, 27.26]], "relaxed_positions_A": [[-1.63, 3.07, 7.5], [-0.24, 2.26, 7.6], [-0.24, 3.87, 7.61], [-2.77, 6.13, 7.66], [-1.69, 1.59, 8.36], [-1.69, 4.54, 8.36], [-4.4, 3.07, 8.68], [-2.68, 3.07, 8.86], [-0.1, 4.5, 9.18], [-0.1, 1.63, 9.17], [-4.34, 0.0, 9.51], [-1.58, 4.02, 10.09], [-1.58, 2.11, 10.08], [-0.08, 3.07, 10.17], [-3.45, 0.0, 11.29], [-1.96, 5.18, 11.36], [-1.96, 0.95, 11.36], [-4.42, 3.06, 11.91], [-3.43, 4.75, 12.32], [-3.43, 1.38, 12.32], [-0.87, 0.0, 12.58], [-4.43, 0.0, 12.82], [-1.87, 1.38, 13.07], [-1.87, 4.75, 13.07], [-0.88, 3.06, 13.49], [-3.33, 0.95, 14.05], [-3.33, 5.18, 14.05], [-1.83, 0.0, 14.11], [-5.24, 3.06, 15.24], [-3.74, 2.12, 15.31], [-3.74, 4.01, 15.31], [-0.87, 0.0, 15.86], [-5.2, 1.68, 16.28], [-5.2, 4.45, 16.28], [-2.64, 3.06, 16.53], [-0.89, 3.06, 16.78], [-3.64, 4.45, 17.03], [-3.64, 1.68, 17.03], [-2.66, 0.0, 17.45], [-5.11, 4.01, 18.0], [-5.11, 2.12, 18.0], [-3.6, 3.06, 18.07], [-1.7, 0.0, 19.2], [-0.2, 5.18, 19.27], [-0.2, 0.95, 19.27], [-2.65, 3.06, 19.82], [-1.66, 4.75, 20.24], [-1.66, 1.38, 20.24], [-4.41, 0.0, 20.49], [-2.66, 0.0, 20.74], [-0.1, 1.38, 20.99], [-0.1, 4.75, 20.99], [-4.42, 3.06, 21.41], [-1.57, 0.95, 21.96], [-1.57, 5.18, 21.96], [-0.07, 6.13, 22.03], [-3.46, 3.05, 23.16], [-1.97, 2.1, 23.24], [-1.97, 4.02, 23.24], [-4.44, 6.12, 23.77], [-3.43, 1.65, 24.2], [-3.43, 4.44, 24.18], [-0.88, 3.08, 24.46], [-4.44, 3.04, 24.66], [-1.87, 4.48, 24.97], [-1.86, 1.66, 24.96], [-0.86, 0.01, 25.53], [-3.34, 3.94, 25.85], [-3.32, 2.2, 25.89], [-1.79, 3.07, 26.03], [-6.94, 3.07, 7.5], [-5.55, 2.26, 7.6], [-5.55, 3.87, 7.61], [-8.08, 6.13, 7.66], [-7.0, 1.59, 8.36], [-7.0, 4.54, 8.36], [-9.71, 3.07, 8.68], [-7.99, 3.07, 8.86], [-5.41, 4.5, 9.18], [-5.41, 1.63, 9.17], [-9.65, 0.0, 9.51], [-6.89, 4.02, 10.09], [-6.89, 2.11, 10.08], [-5.39, 3.07, 10.17], [-8.76, 0.0, 11.29], [-7.27, 5.18, 11.36], [-7.27, 0.95, 11.36], [-9.73, 3.06, 11.91], [-8.74, 4.75, 12.32], [-8.74, 1.38, 12.32], [-6.18, 0.0, 12.58], [-9.74, 0.0, 12.82], [-7.18, 1.38, 13.07], [-7.18, 4.75, 13.07], [-6.19, 3.06, 13.49], [-8.64, 0.95, 14.05], [-8.64, 5.18, 14.05], [-7.14, 0.0, 14.11], [-10.55, 3.06, 15.24], [-9.05, 2.12, 15.31], [-9.05, 4.01, 15.31], [-6.19, 0.0, 15.86], [-10.51, 1.68, 16.28], [-10.51, 4.45, 16.28], [-7.95, 3.06, 16.53], [-6.2, 3.06, 16.78], [-8.95, 4.45, 17.03], [-8.95, 1.68, 17.03], [-7.97, 0.0, 17.45], [-10.42, 4.01, 18.0], [-10.42, 2.12, 18.0], [-8.91, 3.06, 18.07], [-7.01, 0.0, 19.2], [-5.51, 5.18, 19.27], [-5.51, 0.95, 19.27], [-7.96, 3.06, 19.82], [-6.97, 4.75, 20.24], [-6.97, 1.38, 20.24], [-9.72, 0.0, 20.49], [-7.97, 0.0, 20.74], [-5.41, 1.38, 20.99], [-5.41, 4.75, 20.99], [-9.74, 3.07, 21.4], [-6.88, 0.95, 21.95], [-6.87, 5.18, 21.96], [-5.37, 0.0, 22.02], [-8.78, 3.09, 23.13], [-7.29, 2.11, 23.21], [-7.27, 4.02, 23.23], [-9.77, 0.01, 23.81], [-8.77, 1.69, 24.14], [-8.73, 4.48, 24.19], [-6.19, 3.04, 24.46], [-9.76, 3.09, 24.63], [-7.15, 4.45, 24.96], [-7.21, 1.65, 24.91], [-6.16, 6.13, 25.43], [-8.61, 3.97, 25.87], [-8.69, 2.22, 25.77], [-7.13, 3.0, 25.99], [-9.75, 1.94, 48.27], [-6.82, 5.0, 48.27], [-4.08, 2.19, 48.54], [-1.86, 5.26, 48.54], [-7.29, 2.46, 48.41], [-9.27, 5.52, 48.41], [-1.78, 2.82, 48.11], [-4.16, 5.89, 48.11], [-9.74, 5.2, 45.89], [-6.83, 2.13, 45.9], [-4.06, 5.5, 45.51], [-1.89, 2.44, 45.51], [-7.28, 5.72, 45.51], [-9.29, 2.66, 45.5], [-1.66, 6.04, 45.17], [-4.3, 2.97, 45.18], [-9.66, 2.5, 42.94], [-6.9, 5.57, 42.95], [-4.02, 2.79, 42.61], [-1.94, 5.87, 42.61], [-7.24, 3.05, 42.53], [-9.32, 6.1, 42.53], [-1.59, 3.34, 42.19], [-4.36, 0.28, 42.19], [-9.66, 5.95, 39.98], [-6.9, 2.89, 39.99], [-4.02, 0.11, 39.65], [-1.94, 3.19, 39.65], [-7.24, 0.37, 39.58], [-9.32, 3.42, 39.57], [-1.59, 0.66, 39.24], [-4.36, 3.73, 39.23], [-9.66, 3.27, 37.03], [-6.9, 0.21, 37.04], [-4.02, 3.56, 36.69], [-1.94, 0.51, 36.7], [-7.24, 3.82, 36.62], [-9.32, 0.74, 36.61], [-1.59, 4.12, 36.28], [-4.36, 1.05, 36.28], [-9.66, 0.59, 34.07], [-6.9, 3.66, 34.08], [-4.02, 0.88, 33.74], [-1.94, 3.96, 33.74], [-7.24, 1.15, 33.66], [-9.32, 4.2, 33.66], [-1.59, 1.44, 33.32], [-4.36, 4.5, 33.32], [-9.67, 4.02, 31.1], [-6.88, 0.97, 31.16], [-3.93, 4.48, 30.71], [-1.98, 1.56, 30.8], [-7.21, 4.54, 31.05], [-9.18, 1.44, 30.31], [-1.51, 4.21, 29.86], [-4.39, 2.0, 30.39], [-8.94, 1.36, 27.78], [-6.74, 4.77, 28.64], [-3.68, 1.38, 27.59], [-0.86, 2.88, 27.67], [-6.5, 2.46, 27.71], [-9.02, 4.87, 27.54], [-1.42, 0.42, 28.29], [-4.48, 5.19, 27.31]], "largest_force_eV_per_A": 0.013}, "notes_on_the_results": {"warnings": ["The joined cell has rearranged, moving an atom of S in InS by 2.1 Å, and another search could end elsewhere."]}, "run_times": ["structure search with the learned potential PET-MAD and D3 (204 atoms): 540 s on 16 vCPUs (AMD EPYC).", "r²SCAN+rVV10 potentials and edges of a bulk crystal in our DFT code, 2 runs (8 to 14 atoms): 6 to 10 s each on 16 vCPUs (AMD EPYC, Intel Xeon).", "HSE06 band edges of a bulk crystal in our DFT code, 2 runs (8 to 14 atoms): 7 to 8 s each on 16 vCPUs (AMD EPYC).", "r²SCAN+rVV10 relaxation of a slab in our DFT code, 3 runs (64 to 204 atoms): 57 to 604 s each on 16 vCPUs (AMD EPYC).", "r²SCAN+rVV10 single point of a slab in our DFT code, 3 runs (64 to 204 atoms): 33 to 199 s each on 16 vCPUs (AMD EPYC)."]}